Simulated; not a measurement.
{"title": "Au dissolved in NbB₂", "series": ["Au in conducting borides, oxides and phosphides, between the sites", "Au in conducting borides, oxides and phosphides, on a metal's site", "Au in conducting borides, oxides and phosphides, on a non-metal's site", "Guests in NbB₂, between the sites", "Guests in NbB₂, on the B site", "Guests in NbB₂, on the Nb site"], "method": "Plane-wave PAW DFT in our DFT code, in a neutral periodic cell of the ideal crystal, of fixed size, at 0 K, with no zero-point energy or spin–orbit coupling. The learned potentials PET-MAD-S 1.6 and PET-OMat-S 1.0 proposed starting structures, and give none of the values. r²SCAN relaxed them with quicker settings: a 2×2×2 k-mesh, a smearing of 0.2 eV, coarser grids, larger cores for a host's late metals, and plane waves that fade out around 390 eV. r²SCAN's energies are single points at those structures, on a 6×6×5 mesh (interpolated from a coarser one) with that cutoff at 450 eV and a search for lower electronic and magnetic states, and are extrapolated from a smearing of 0.1 eV to none. PBEsol, RPBE and optB86b-vdW gave single points on the coarse mesh, with spin only where r²SCAN has moments and with those structures stretched to each one's own lattice, and take r²SCAN's correction for the mesh.", "definitions": "A solution energy is that of putting one guest atom in the crystal, and is positive where that costs energy. The guest comes from face-centred cubic Au. A removed host atom joins its own pure element (body-centred cubic Nb; α-rhombohedral B), so energies for different sites aren't for one equilibrium. A relaxation volume is by how much the defect would swell the crystal at a fixed shape (which the bulk modulus also assumes), from the cell's pressure. The strain energy is roughly what that swelling would take off the solution energy, and hasn't been taken off.", "known_errors": "These solution energies haven't been checked against measurements. In tests, a final mesh 1.6 times as dense moved 9 solution energies by 0.03 eV on average (0.9% of their size, and 0.06 eV at most). Cells of twice the size moved 15 solution energies by 0.05 eV on average (1.4% of their size, and 0.19 eV at most). VASP in our DFT code's place moved 9 solution energies by 0.01 eV on average (0.3% of their size, and 0.03 eV at most).", "host": {"name": "NbB₂", "structure": "AlB₂ type", "space_group": "P6/mmm (191)", "r²SCAN lattice constants, Å": [3.102, 3.102, 3.324], "r²SCAN bulk modulus, GPa": 297, "supercell": "192 sites, at least 12.41 Å from their images", "formation energy, eV per atom": {"r²SCAN": -0.75, "PBEsol": -0.79, "RPBE": -0.71, "optB86b-vdW": -0.74}, "r²SCAN mean Bader charges, e": {"Nb": 1.42, "B": -0.71}}, "sites": {"on the Nb site": {"solution energy, eV": {"against pure Nb": {"r²SCAN": 5.51, "PBEsol": 5.45, "RPBE": 5.28, "optB86b-vdW": 5.32}}, "agreement": "r²SCAN, PBEsol, RPBE and optB86b-vdW put it from 5.28 to 5.51 eV, a spread of 4% of r²SCAN's value.", "in r²SCAN": {"guest's nearest atoms' distances, Å": {"B": [2.26, 2.26, 2.26, 2.26, 2.53, 2.53, 2.53, 2.53, 2.79, 2.79, 2.8, 2.8], "Nb": [2.72, 2.91, 2.92]}, "guest's Bader charge, e": -0.12, "guest's Bader volume, Å³": 15.0, "guest's moment, μB": 0.0, "relaxation volume, Å³": 5.0, "those distances in the perfect crystal, Å": {"B": [2.44, 2.44, 2.44, 2.44, 2.44, 2.44, 2.44, 2.44, 2.44, 2.44, 2.44, 2.44], "Nb": [3.1, 3.1, 3.1, 3.1, 3.1, 3.1]}, "guest's distance from the site, Å": 0.5, "largest move of a host atom, Å": 0.12, "strain energy of the fixed cell, eV": 0.01, "atoms around the guest (x y z from it, Å)": "B -1.07 0.92 -1.77; B -1.07 0.92 1.77; B -1.07 -0.92 1.77; B -1.07 -0.92 -1.77; B 0.52 1.79 1.70; B 0.52 1.79 -1.70; B 0.52 -1.80 1.70; B 0.52 -1.80 -1.70; Nb -2.72 0.00 0.00; B 2.05 0.88 1.68; B 2.05 0.88 -1.68; B 2.05 -0.89 1.68; B 2.05 -0.89 -1.68; Nb -1.07 2.71 0.00; Nb -1.07 -2.72 0.00; Nb 2.05 2.67 0.00; Nb 2.05 -2.67 0.00; Nb 0.52 0.00 3.39; Nb 0.52 0.00 -3.39"}}, "on the B site": {"solution energy, eV": {"against pure B": {"r²SCAN": 4.23, "PBEsol": 4.29, "RPBE": 4.24, "optB86b-vdW": 4.25}}, "agreement": "r²SCAN, PBEsol, RPBE and optB86b-vdW put it from 4.23 to 4.29 eV, a spread of 1% of r²SCAN's value.", "in r²SCAN": {"guest's nearest atoms' distances, Å": {"B": [2.04, 2.04, 2.05], "Nb": [2.63, 2.63, 2.63, 2.63, 2.63, 2.63]}, "guest's Bader charge, e": -1.46, "guest's Bader volume, Å³": 17.0, "guest's moment, μB": 0.0, "relaxation volume, Å³": 17.3, "those distances in the perfect crystal, Å": {"B": [1.79, 1.79, 1.79]}, "guest's distance from the site, Å": 0.0, "largest move of a host atom, Å": 0.26, "strain energy of the fixed cell, eV": 0.16, "atoms around the guest (x y z from it, Å)": "B -1.77 1.02 0.00; B 1.77 1.02 0.00; B 0.00 -2.05 0.00; Nb -1.66 -0.96 1.81; Nb 0.00 1.92 1.81; Nb 1.66 -0.96 1.81; Nb 0.00 1.92 -1.81; Nb 1.66 -0.96 -1.81; Nb -1.66 -0.96 -1.81; B 1.57 2.72 0.00; B -1.57 2.72 0.00; B 3.14 0.00 0.00; B -3.14 0.00 0.00; B 1.57 -2.72 0.00; B -1.57 -2.72 0.00; B 0.00 0.00 3.32; B 0.00 0.00 -3.32"}}, "added, as an interstitial": {"solution energy, eV": {"r²SCAN": 8.96, "PBEsol": 9.03, "RPBE": 8.77, "optB86b-vdW": 8.83}, "agreement": "r²SCAN, PBEsol, RPBE and optB86b-vdW put it from 8.77 to 9.03 eV, a spread of 3% of r²SCAN's value.", "in r²SCAN": {"form": "The guest is on a site of B, 0.09 Å from its centre. Empty or shared site: B (3.0 Å from the guest). An atom of B (3.2 Å from the guest) lies off the sites, 1.53 Å from an atom of B. An atom of B (3.2 Å from the guest) lies off the sites, 1.53 Å from an atom of B.", "guest's nearest atoms' distances, Å": {"B": [2.05, 2.07, 2.08], "Nb": [2.63, 2.63, 2.66, 2.66]}, "guest's moment, μB": 0.0, "relaxation volume, Å³": 27.5, "atoms around the guest (x y z from it, Å)": "B -1.73 1.10 0.00; B 1.76 1.09 0.00; B -0.11 -2.07 0.00; Nb 1.69 -0.86 1.82; Nb 1.69 -0.86 -1.82; Nb -1.62 -0.79 1.95; Nb -1.62 -0.79 -1.95; Nb 0.01 1.98 1.80; Nb 0.01 1.98 -1.81; B 1.52 -2.65 0.00; B -3.08 0.04 0.00; B -1.54 -2.64 0.77; B -1.54 -2.64 -0.77; B 3.16 0.08 0.00; B -1.55 2.80 0.00; B 1.59 2.80 0.00; B 0.03 0.10 3.36; B 0.03 0.10 -3.36; B -2.97 -1.77 0.00", "strain energy of the fixed cell, eV": 0.39}}}, "notes_on_the_results": {"doubts": ["In r²SCAN this ideal crystal would gain by forming vacancies at any chemical potentials, so a real one probably differs from it, and nothing is given for an equilibrium."]}, "run_times": ["r²SCAN relaxation of the perfect supercell, in our DFT code (192 atoms): 84 s on 16 vCPUs (AMD EPYC).", "r²SCAN single points at the full cutoff, on the fine mesh with a search for lower electronic states, and on the coarse mesh, in our DFT code (192 atoms): 915 s on 16 vCPUs (AMD EPYC).", "single points in PBEsol, RPBE, optB86b-vdW, in our DFT code (192 atoms): 191 s on 8 vCPUs (AMD EPYC).", "relaxations of a reference crystal or molecule in each functional, in our DFT code, 8 runs (1 to 36 atoms): 4 to 37 s each on 8 vCPUs (AMD EPYC, Intel Xeon).", "a search for single sites' forms with the learned potential PET-OMat-S 1.0, which only proposes structures, 2 runs (192 atoms): 128 to 208 s each on 4 vCPUs (AMD EPYC).", "r²SCAN relaxations of one site, in our DFT code, 2 runs (192 atoms): 125 to 223 s each on 8 vCPUs (AMD EPYC 9755).", "r²SCAN single points at the full cutoff, on the fine mesh with a search for lower electronic states, and on the coarse mesh, in our DFT code, 8 runs (192 to 193 atoms): 33 to 45 s each on one H100.", "single points in PBEsol, RPBE, optB86b-vdW, in our DFT code, 3 runs (192 to 193 atoms): 11 to 41 s each on one H100.", "a search for forms and paths with the learned potential PET-OMat-S 1.0, which only proposes structures, 2 runs (193 atoms): 2,362 to 2,557 s each on 8 vCPUs (AMD EPYC, Intel Xeon).", "a stretch of the search for the lowest path, which is many r²SCAN relaxations and elastic bands, in our DFT code, 2 runs (193 atoms): 773 to 2,187 s each on one H100.", "a search for forms and paths with the learned potential PET-MAD-S 1.6, which only proposes structures (193 atoms): 12,570 s on 8 vCPUs (AMD EPYC)."]}